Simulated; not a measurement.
{"formula": "FrCuCrTe3", "space_group": "P2_1/m", "property": "plasma frequency and Fermi velocity", "method": {"name": "r²SCAN+rVV10", "program": "The DFT code and BoltzTraP2 26.3.1", "known_error": "In our tests on 28 metals, its plasma frequencies missed the measured ones by 13% in the median and were mostly too high, most of all in the magnets Fe and FeSn, at 1.7 and 2.6 times the measured."}, "notes": ["BoltzTraP2 interpolated the bands from 3072 irreducible k-points. The sums over the Fermi surface are at 300 K, without spin–orbit coupling. The plasma frequency is Drude's, unscreened. All electrons are taken to have one mean free path λ, which isn't calculated. Correlations that make electrons heavier are left out.", "These are the figures of the magnetic order that is given, and can change much with that order.", "The remaining notes are on the crystal's structure and ground state.", "Nearly all the compounds of Fr from which the hull is built are copies of like elements' compounds, so a missing competing phase is likelier than usual.", "r²SCAN+rVV10 can give a metal moments that are too large, or that the real one lacks, and can choose the wrong order."], "caution": "Some of these results are doubtful; see the notes after them.", "values": {"plasma_frequency_eV": 1.98, "rms_fermi_velocity_1e5_m_per_s": 4.26, "resistivity_times_mean_free_path_1e-16_ohm_m2": 57.5, "lowest_plasma_frequency_eV": 0.24, "highest_plasma_frequency_eV": 2.93, "resistivity_times_mean_free_path_along_best_axis_1e-16_ohm_m2": 26.5, "resistivity_times_mean_free_path_along_worst_axis_1e-16_ohm_m2": null, "spin_polarisation_of_current_percent": -2}, "structure": {"cell": {"a": 9.877, "b": 4.022, "c": 10.599, "beta": 116.56}, "sites": [["Fr", "2e", 0.0239, 0.25, 0.2586], ["Cu", "2e", 0.5168, 0.25, 0.5901], ["Cr", "2e", 0.4752, 0.25, 0.1518], ["Te", "2e", 0.3433, 0.25, 0.8641], ["Te", "2e", 0.6617, 0.25, 0.4381], ["Te", "2e", 0.7157, 0.25, 0.8521]], "relaxed_in": "r²SCAN+rVV10", "starting_structure": "a guess, made by putting other elements into another crystal's structure, with its cell estimated from like compounds, by learned potentials and a fit to DFT's volumes"}, "ground_state": {"method": "r²SCAN+rVV10", "program": "dft", "energy_above_hull_meV_per_atom": 9, "magnetic_order": "ferromagnetic", "kind_of_order_is_decided_in_this_method": false}, "notes_on_the_results": {"notes": ["The plasma frequency is 2.93 eV along b, 1.77 along c and 0.24 normal to the bc plane, with a root mean square of 1.98.", "The resistivity times λ is 26.5 × 10⁻¹⁶ Ω m² along b, 71.2 along c and 2900 normal to the bc plane, with a harmonic mean of 57.5. A product of over 999 isn't given as a value, since it is only rough, and the k-mesh's noise can make it far too low.", "The mean plasma frequency is 1.39 eV for the majority spin and 1.41 eV for the minority spin, which add in squares. In these sums the two spins have 0.17 and 0.09 states per eV and atom, with root-mean-square velocities of 3.70 and 5.12 × 10⁵ m/s. With one relaxation time, the current's spin polarisation is 2%, in favour of the minority spin.", "The remaining notes are on the crystal's structure and ground state.", "The magnetic order is undecided, since the lowest states are too close to rank with confidence."]}, "run_times": {"this_property": ["r²SCAN+rVV10 single point with band energies, 15 runs (12 atoms, 240 k-points, spin-polarised): from 1.8 min (bands at 320 k-points) to 16 min (bands at 512 k-points) on 16 vCPUs, summing to 1.7 h.", "BoltzTraP2, band interpolation and Boltzmann transport, 5 runs (12 atoms, 11 bands): from 4 s (59 irreducible k-points) to 65 s (3,072 irreducible k-points) on 4 vCPUs, summing to 83 s.", "Together these used 27 vCPU-hours."]}}